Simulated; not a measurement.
{"title": "C dissolved in Ta₄N₅, between its sites and at its vacancies", "series": ["C in conducting nitrides, at vacancies", "C in conducting nitrides, between the sites", "Light impurities in Ta₄N₅, at N vacancies", "Light impurities in Ta₄N₅, at Ta vacancies", "Light impurities in Ta₄N₅, between the sites"], "method": "Plane-wave PAW DFT in VASP 6.6.1, in a neutral periodic cell of the ideal crystal, of fixed size, with no spin–orbit coupling. The supercells have no spin, though PBEsol tested the guest's main structures for a moment. The learned potentials PET-MAD-S 1.6 and PET-OMat-S 1.0 proposed structures and shaped the optimiser's steps, and give none of the values. r²SCAN relaxed them with quicker settings: a coarse 2×2×2 k-mesh, a smearing of 0.2 eV, a cutoff of 400 eV, and softer PAW datasets, some with fewer semicore shells. Those also gave the guest's force constants, by central differences with the host held still. Its final energies are single points at 500 eV, with the recommended or harder datasets, on a 5×5×5 mesh in the coarse mesh's density (Harris's energy), extrapolated from a smearing of 0.1 eV to none. For those each structure was given any symmetry that it had within 0.1 Å, and stretched to those datasets' lattice, which was relaxed at 800 eV. r²SCAN+rVV10, PBEsol and RPBE gave single points at those structures on the coarse mesh, stretched to each one's own lattice (for r²SCAN+rVV10 only to first order, by the pressure), and take r²SCAN's correction for the mesh and its force constants. Each relaxed its own gases and elements.", "search": "Each potential relaxed the guest from starts all over the crystal and within 2.8 Å of each vacancy, and shook the lowest forms. Forms with a neighbour of another element in the vacancy, and the guest at that neighbour's site, were also sought. r²SCAN screened the unlike low ones by single points, and relaxed the likeliest. A lower form can be missed, and the guest meets no other defect or guest. Twenty random cases were searched again, harder and from another seed but with the same potentials. They gave no lower interstitial, and one trap that was 0.04 eV lower. ", "definitions": "A solution energy is that of putting one guest atom in the crystal, in the lowest form found, and is positive where that costs energy. It's static unless it has the zero-point energies, of the guest and the gas alone. At a vacancy the guest may take the empty site or lie beside it, and the removed atom joins its own pure element (N₂ gas; body-centred cubic Ta), so those energies are lower in a crystal that is poor in that element, and the sites are not for one equilibrium. A binding energy is that gained when an interstitial guest meets a vacancy that is already there. A solubility is the guests per host atom in equilibrium with 1 bar of each named gas, for an ideal gas and guests that don't meet. Above about −2 it only says how far the guest's activity must fall for the solution to be dilute, and any compound that the guest forms with the host would cap it. Values at a temperature count the guest's own harmonic vibrations and its equivalent places, but not the host's vibrations, expansion, melting or changes of phase, which can be worth a decade or two. A relaxation volume is the defect's swelling of the crystal at a fixed shape: the rise in the cell's pressure times its volume, over the bulk modulus for an even scaling of the perfect crystal. A free crystal's can differ much where the crystal is anisotropic or its atoms shift under pressure, and a small one even in sign. The strain energy is roughly what the even swelling would release, and hasn't been taken off.", "known_errors": "We found no sound measurement for this sort of guest and host, so these values are unchecked. In tests, a still finer mesh moved solution and binding energies by up to 0.07 eV (6%) in eight cases, harder datasets at 600 eV by up to 0.04 eV (1%) in six, and a self-consistent density moved five solution energies by up to 0.03 eV (1%). Seventeen metals' vacancies were within 3% of a second program's. The fine mesh's own correction can be 0.6 eV (20 to 60%), so the other methods, which borrow it, aren't wholly independent. The cell's size wasn't tested. Relaxation volumes come from the coarse mesh, and were up to 12% off for five interstitials, and probably about 20% for copper's vacancy, though one doubtful test gave 50%.", "host": {"name": "Ta₄N₅", "structure": "rock salt with ordered vacancies on a fifth of the metal sites", "space_group": "I4/m (87)", "r²SCAN lattice constants, Å": [6.871, 6.871, 4.273], "r²SCAN bulk modulus, under a uniform stretch with no relaxation, GPa": 336, "supercell": "135 sites, about 13 Å or more from their images", "formation energy, eV per atom": {"r²SCAN": -1.24, "r²SCAN+rVV10": -1.31, "PBEsol": -1.26, "RPBE": -0.89}, "r²SCAN mean Bader charges, e": {"Ta": 2.13, "N": -1.7}}, "forms": {"as an interstitial": {"solution energy, eV": {"from diamond": {"static": {"r²SCAN": 3.02, "r²SCAN+rVV10": 3.01, "PBEsol": 3.41, "RPBE": 3.18}}, "from CH₄, leaving H₂": {"static": {"r²SCAN": 4.36, "r²SCAN+rVV10": 4.23, "PBEsol": 4.7, "RPBE": 4.62}, "with zero-point energies": {"r²SCAN": 3.84, "r²SCAN+rVV10": 3.7, "PBEsol": 4.19, "RPBE": 4.12}}}, "agreement": "r²SCAN, r²SCAN+rVV10, PBEsol and RPBE put the static solution energy from diamond from 3.01 to 3.41 eV, a spread of 13% of r²SCAN's value.", "log₁₀ of the solubility in this form": {"under CH₄ and H₂": {"100 °C": {"r²SCAN": -49.5, "r²SCAN+rVV10": -47.7, "PBEsol": -54.2, "RPBE": -53.3}, "400 °C": {"r²SCAN": -25.5, "r²SCAN+rVV10": -24.5, "PBEsol": -28.1, "RPBE": -27.6}, "800 °C": {"r²SCAN": -14.2, "r²SCAN+rVV10": -13.6, "PBEsol": -15.8, "RPBE": -15.5}}}, "r²SCAN's lowest form": {"form": "The guest lies 0.72 Å from the nearest site, which is one of N. Site with no atom of its own within 0.7 Å: N (0.7 Å from the guest). An atom of N (1.5 Å from the guest) lies off the sites, or shares one.", "guest's nearest atoms' distances, Å": {"N": [1.51]}, "guest's Bader charge, e": -0.88, "guest's Bader volume, Å³": 9.7, "quanta of the guest's vibrations, meV": [93, 93, 93], "relaxation volume, Å³": 5.6, "strain energy of the fixed cell, eV": 0.02, "atoms around the guest (x y z from it, Å)": "N 0.00 0.00 -1.51; Ta -0.69 -1.87 -0.71; Ta -1.87 0.69 -0.71; Ta 1.87 -0.69 -0.71; Ta 0.69 1.87 -0.71; N -2.22 0.65 1.42; N -0.65 -2.22 1.42; N 0.65 2.22 1.42; N 2.22 -0.65 1.42; N -2.78 -1.29 -0.72; N 1.29 -2.78 -0.72; N -1.29 2.78 -0.72; N 2.78 1.29 -0.72; Ta -2.74 -1.51 1.46; Ta -1.51 2.74 1.46; Ta 1.51 -2.74 1.46; Ta 2.74 1.51 1.46; N 0.00 0.00 3.49"}}, "at the N vacancy": {"site": "N has 2 kinds of site, and its lowest vacancy found is on the Wyckoff site 8h with or without the guest.", "lone vacancy's formation energy, eV": {"r²SCAN": 2.77, "r²SCAN+rVV10": 2.97, "PBEsol": 2.93, "RPBE": 2.14}, "solution energy, with the making of the vacancy, eV": {"from diamond": {"static": {"r²SCAN": 1.23, "r²SCAN+rVV10": 1.4, "PBEsol": 1.75, "RPBE": 0.86}}, "from CH₄, leaving H₂": {"static": {"r²SCAN": 2.58, "r²SCAN+rVV10": 2.62, "PBEsol": 3.04, "RPBE": 2.31}, "with zero-point energies": {"r²SCAN": 2.03, "r²SCAN+rVV10": 2.08, "PBEsol": 2.52, "RPBE": 1.79}}}, "binding energy, eV": {"static": {"r²SCAN": 4.56, "r²SCAN+rVV10": 4.57, "PBEsol": 4.58, "RPBE": 4.45}, "with zero-point energies": {"r²SCAN": 4.57, "r²SCAN+rVV10": 4.59, "PBEsol": 4.6, "RPBE": 4.47}}, "agreement": "r²SCAN, r²SCAN+rVV10, PBEsol and RPBE put the static binding energy from 4.45 to 4.58 eV, a spread of 3% of r²SCAN's value.", "log₁₀ of the vacancies per host atom that would trap half of the guests": {"100 °C": {"r²SCAN": -62.2, "r²SCAN+rVV10": -62.4, "PBEsol": -62.5, "RPBE": -60.7}, "400 °C": {"r²SCAN": -34.7, "r²SCAN+rVV10": -34.8, "PBEsol": -34.9, "RPBE": -33.9}, "800 °C": {"r²SCAN": -21.9, "r²SCAN+rVV10": -22.0, "PBEsol": -22.1, "RPBE": -21.4}}, "in r²SCAN": {"form": "The guest is on a site of N, 0.08 Å from its centre.", "guest's nearest atoms' distances, Å": {"Ta": [2.08, 2.08, 2.13, 2.15, 2.25]}, "guest's Bader charge, e": -1.81, "guest's Bader volume, Å³": 11.9, "quanta of the guest's vibrations, meV": [61, 92, 99], "relaxation volume, Å³": 2.7, "strain energy of the fixed cell, eV": 0.0, "atoms around the guest (x y z from it, Å)": "Ta 0.08 0.06 -2.08; Ta 0.08 0.06 2.08; Ta 0.56 2.06 0.00; Ta -0.64 -2.05 0.00; Ta -2.09 0.83 0.00; N -2.70 -1.30 0.00; N -0.77 -1.98 -2.14; N -0.77 -1.98 2.14; N 2.04 -0.64 -2.16; N 2.04 -0.64 2.16; N -2.05 0.66 -2.16; N -2.05 0.66 2.16; N 2.69 1.50 0.00; N -1.39 2.78 0.00; N 1.41 -2.79 0.00; N 0.74 2.14 -2.16; N 0.74 2.14 2.16"}}, "at the Ta vacancy": {"lone vacancy's formation energy, eV": {"r²SCAN": 1.9, "r²SCAN+rVV10": 2.14, "PBEsol": 3.01, "RPBE": 1.86}, "solution energy, with the making of the vacancy, eV": {"from diamond": {"static": {"r²SCAN": 4.96, "r²SCAN+rVV10": 5.18, "PBEsol": 6.04, "RPBE": 4.76}}, "from CH₄, leaving H₂": {"static": {"r²SCAN": 6.31, "r²SCAN+rVV10": 6.4, "PBEsol": 7.33, "RPBE": 6.21}, "with zero-point energies": {"r²SCAN": 5.79, "r²SCAN+rVV10": 5.89, "PBEsol": 6.83, "RPBE": 5.71}}}, "binding energy, eV": {"static": {"r²SCAN": -0.05, "r²SCAN+rVV10": -0.03, "PBEsol": 0.38, "RPBE": 0.28}, "with zero-point energies": {"r²SCAN": -0.06, "r²SCAN+rVV10": -0.04, "PBEsol": 0.36, "RPBE": 0.27}}, "agreement": "r²SCAN, r²SCAN+rVV10, PBEsol and RPBE put the static binding energy from -0.05 to 0.38 eV, a spread of 860% of r²SCAN's value, and differ on its sign.", "note": "The guest is hardly bound, or repelled, at the places tried near that vacancy, and one further off may bind it more.", "in r²SCAN": {"form": "The guest is on a site of N, 0.34 Å from its centre. Site with no atom of its own within 0.7 Å: Ta (2.4 Å from the guest). An atom of N (1.2 Å from the guest) lies off the sites, or shares one.", "guest's nearest atoms' distances, Å": {"N": [1.25]}, "guest's Bader charge, e": -0.1, "guest's Bader volume, Å³": 9.0, "quanta of the guest's vibrations, meV": [36, 96, 171], "relaxation volume, Å³": 4.0, "strain energy of the fixed cell, eV": 0.01, "atoms around the guest (x y z from it, Å)": "N -0.54 -1.12 0.00; Ta 0.67 1.89 0.00; Ta -2.12 0.35 0.00; Ta 1.82 -1.14 0.00; N 2.67 1.04 0.00; N 0.47 1.86 2.18; N 0.47 1.86 -2.18; N -1.45 2.53 0.00; N 1.93 -0.94 2.16; N 1.93 -0.94 -2.16; N -2.26 0.33 -2.11; N -2.26 0.33 2.11; N 1.26 -3.17 0.00; N -0.85 -2.49 -2.23; N -0.85 -2.49 2.23; N -3.09 -1.59 0.00"}}}, "run_times": ["a perfect crystal, relaxed in r²SCAN in VASP, 4 runs (1 to 9 atoms): 60 to 4,619 s each on 32 vCPUs (AMD EPYC).", "a perfect crystal, relaxed in PBEsol in VASP, 3 runs (1 to 9 atoms): 49 to 3,890 s each on 32 vCPUs (AMD EPYC, Intel Xeon).", "a perfect crystal, relaxed in RPBE in VASP, 3 runs (1 to 9 atoms): 35 to 4,510 s each on 32 vCPUs (AMD EPYC, Intel Xeon).", "a perfect crystal, relaxed in r²SCAN+rVV10 in VASP, 3 runs (1 to 9 atoms): 68 to 2,811 s each on 32 vCPUs (AMD EPYC).", "a reference gas, relaxed in r²SCAN in VASP, with its vibrations, 3 runs (2 to 5 atoms): 197 to 443 s each on 16 vCPUs (AMD EPYC).", "a reference gas, relaxed in PBEsol in VASP, with its vibrations, 3 runs (2 to 5 atoms): 131 to 223 s each on 16 vCPUs (AMD EPYC).", "a reference gas, relaxed in RPBE in VASP, with its vibrations, 3 runs (2 to 5 atoms): 90 to 269 s each on 16 vCPUs (AMD EPYC, Intel Xeon).", "a reference gas, relaxed in r²SCAN+rVV10 in VASP, with its vibrations, 3 runs (2 to 5 atoms): 550 to 2,214 s each on 16 vCPUs (AMD EPYC).", "single points in r²SCAN and r²SCAN+rVV10 in VASP, with Bader charges by critic2, and r²SCAN's levels on the fine mesh, 12 runs (134 to 136 atoms): 3,514 to 18,680 s each on 32 vCPUs (AMD EPYC).", "a PBEsol single point in VASP, on the coarse mesh, 12 runs (134 to 136 atoms): 951 to 1,352 s each on 16 vCPUs (AMD EPYC, Intel Xeon).", "a RPBE single point in VASP, on the coarse mesh, 12 runs (134 to 136 atoms): 1,127 to 1,923 s each on 16 vCPUs (AMD EPYC, Intel Xeon).", "a search for forms and paths with the learned potential PET-MAD-S 1.6, which only proposes structures (136 atoms): 5,375 s on 8 vCPUs (AMD EPYC).", "a search for forms and paths with the learned potential PET-OMat-S 1.0, which only proposes structures (136 atoms): 4,081 s on 8 vCPUs (AMD EPYC).", "the choice of the next runs, with any further paths from the learned potential PET-MAD-S 1.6, 10 runs: 2 to 540 s each on 4 vCPUs (AMD EPYC, Intel Xeon).", "a r²SCAN single point in VASP, to screen a proposed structure, 108 runs (134 to 136 atoms): 501 to 1,713 s each on 16 vCPUs (AMD EPYC, Intel Xeon).", "a r²SCAN relaxation in VASP, with the guest's force constants, 5 runs (135 to 136 atoms): 3,324 to 8,702 s each on 32 vCPUs (AMD EPYC, Intel Xeon).", "a r²SCAN search for a saddle in VASP, with the guest's force constants and a descent to its ends, 12 runs (136 atoms): 6,223 to 31,079 s each on 32 vCPUs (AMD EPYC, Intel Xeon).", "PBEsol single points in VASP, with and without spin, 4 runs (135 to 136 atoms): 2,271 to 2,993 s each on 16 vCPUs (AMD EPYC, Intel Xeon).", "a search for single sites' forms with the learned potential PET-MAD-S 1.6, which only proposes structures, 2 runs (134 atoms): 844 to 1,508 s each on 4 vCPUs (AMD EPYC).", "a search for single sites' forms with the learned potential PET-OMat-S 1.0, which only proposes structures, 2 runs (134 atoms): 623 to 986 s each on 4 vCPUs (AMD EPYC).", "a r²SCAN relaxation in VASP, 3 runs (134 atoms): 2,494 to 3,855 s each on 32 vCPUs (AMD EPYC, Intel Xeon).", "a search for the guest's forms at a vacancy with the learned potential PET-MAD-S 1.6, which only proposes structures, 4 runs (135 atoms): 210 to 688 s each on 8 vCPUs (AMD EPYC, Intel Xeon).", "a search for the guest's forms at a vacancy with the learned potential PET-OMat-S 1.0, which only proposes structures, 2 runs (135 atoms): 160 to 182 s each on 8 vCPUs (AMD EPYC, Intel Xeon)."]}